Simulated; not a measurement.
{"film": "amorphous In–Ga–Zn oxide (In:Ga:Zn = 1:3:2)", "defect": "one Cl in place of an O", "method": "Plane-wave PAW DFT in our DFT code, at the one k-point (¼, ¼, ¼) and at the film's own fixed lattice. r²SCAN found the structures, with the middle of a smooth cutoff at 330 eV in the searches and then at 540 eV. HSE06, DD-PBE0 and HISS are single points at those structures, at 510 eV. DD-PBE0 has 1/ε∞ = 0.294 of exact exchange, by the film's calculated ε∞, and HISS is a double range-separated hybrid. An even number of electrons was relaxed without spin, and then tested for a lower magnetic state in r²SCAN, but not in the hybrids. \"HSE06, relaxed\" is no single point, but has each structure converged again in HSE06. At each charge DFT relaxed starting structures about the site. Where a first round of those gave a form of the wanted sort, with an even number of electrons, a learned potential proposed more. The lowest form of that sort was taken, which needn't be the lowest in the cell. Where hops were searched, it then settled, step by step, into any lower minimum that it reaches with its charge kept, either over less than 0.2 eV or, if that minimum is no hop away, by a way no higher than its lowest hop. The film wasn't annealed about it. At +1 it's the ion Cl⁻ at the chosen O's site, or within 2.5 Å of it. At −1, r²SCAN searched for a form that traps two further electrons on metals, of which one lies within 4.2 Å of that site or of the ion. Where there is none, or the level (+1/−1) lies over the conduction edge, it's a shallow donor as far as this search shows, and any such trap is at most metastable. Its starts had the ion at or beside its site, so that form and level are for an ion that has had no time to diffuse away. Parting into a neutral vacancy and a distant ion is often lower, and is estimated apart, where both were calculated. That adds the vacancy's formation energy to that of the added ion that is its cell's lowest in r²SCAN, with no interaction or barrier. Charge 0 wasn't searched, since all three traps of one electron that we tested gave it to the band in a larger cell. A hop moves the defect by over 1.5 Å, or changes which anions are bonded to each other. It keeps its charge all the way, and in r²SCAN has a barrier back of at least 0.15 eV. Ways on which the charge leaves for a band weren't aimed at, and don't count. A move of under 2.5 Å counts only if the ion both loses a metal and gains one. Changing places with an O was hardly searched. A hop may only cross the void that it's in, and leaving that can take several times as much, so the lowest doesn't show how mobile it is. Its hops were aimed at places between the film's atoms. Most leave its own site vacant, though an O may move in. Those by way of a second vacancy, which may be far lower, weren't searched. A hop's barrier is r²SCAN's highest saddle over the start, with no zero-point energy or correction for images. Where it has several, those within 0.1 eV of that one were tested too, and some lower ones, as where its prefactor is large. Its rate adds the waiting time over any of them that lengthens the wait by a quarter or more in some method. An untested one may still be the slowest. A rate is along that one way, and counts no time in any minimum but the start. A hop's end may fall further. A single hop may be undone, so these aren't the activation energies of diffusion. Rates are from harmonic transition-state theory with quantum modes and no thermal expansion, times Skodje and Truhlar's tunnelling factor for a parabolic barrier. A prefactor is one saddle's rate divided by exp(−barrier/kT), so it includes the zero-point energy, which the barrier leaves out. Every method's rate has r²SCAN's prefactor, in which any other mode within 15 cm⁻¹ of zero counts as 15. A hop is a site's lowest of its sort in r²SCAN, even where the defect would sooner ionise. A site has no value where none of that sort was converged, and may have none where its search suggests a lower one, so those that have one needn't be typical. Nor has it one in a method in which the hop is shallow, with a filled level at its start or a counted saddle over the conduction edge or within 0.3 eV of it. Of a site's hops that end with the same sort of bonds among anions, only the lowest counts, and none does where a lower way was left unjoined. Two sites that lead to one form and hop count once. Each quantity is over the sites that have it in all the methods shown, if there are at least four, and a method that lacks over a fifth of its sites isn't shown. Any groups are by the metals about the defect's anion at the start.", "film's_making": "The film is modelled by 8 cubic, periodic and stoichiometric cells of 168 atoms, with no surface and no hydrogen of their own. A learned potential cooled each from a melt, at 10 K/ps from 1,900 to 700 K, at no pressure. r²SCAN relaxed the cells to zero pressure, though a cube keeps a shear stress of about 1 GPa, and aged them: it put a vacancy (neutral, and +2) or a proton at each O, or a hydride beside each metal atom, relaxed, undid that and relaxed again, and kept any form that was over 0.04 eV lower with no O–O or metal–metal bond. A wider search can still find lower ones. A sputtered or ALD film isn't made so, and its structure may differ.", "known_errors": {"hops": "At 14 sites of seven such defects in two compositions, r²SCAN's search was repeated with about twice the starts and paths. Two, of F and Cl in an O's place, found lower starts and hadn't ended. Of the others' 14 lowest barriers, eight stayed within 0.05 eV, and six fell, by 3 to 23%, so a lower hop is often missed. Converged again in cells four times as large, in r²SCAN at the lower cutoff, 13 barriers moved by 0.06 eV (root mean square; 4% of their mean), and one of them by about 20%. Another, which moves 26 atoms, didn't converge there. At the same structures, 94 r²SCAN barriers, none of them O₂'s, differed in VASP by 0.05 eV (root mean square; 4% of their mean), and the oxide ion's by 9%. Against the RPA at the same structures, 131 barriers of F, Cl, N₂ and the oxide ion differed by 8% in r²SCAN, 4% in HSE06, 5% in DD-PBE0 and 14% in HISS (root mean squares, over their mean of 1.3 eV). These defects' prefactors weren't tested, and nor was the harmonic approximation."}, "lab_check": {"hops": "We know of no measured barrier or rate that is surely this defect's, so these values are unchecked."}, "density_g/cm³": 5.48, "sites": "8 in 8 cells, each an O that was chosen at random, apart from its cell's others", "of_which_are_in_a_lower_form_of_their_cell,_to_which_the_defect_led,_and_needn't_be_typical": 1, "sites_at_which_a_hop_was_found,_by_charge": {"+1": 8}, "the barrier of the lowest hop found at charge +1 (Cl moves to another place), in eV": {"sites": 7, "mean": {"r²SCAN": 1.38, "HSE06": 1.44, "DD-PBE0": 1.46, "HISS": 1.55, "HSE06, relaxed": 1.44}, "standard_deviation": {"r²SCAN": 0.68, "HSE06": 0.74, "DD-PBE0": 0.75, "HISS": 0.82, "HSE06, relaxed": 0.74}, "least": {"r²SCAN": 0.21, "HSE06": 0.25, "DD-PBE0": 0.3, "HISS": 0.42, "HSE06, relaxed": 0.25}, "most": {"r²SCAN": 2.08, "HSE06": 2.26, "DD-PBE0": 2.3, "HISS": 2.4, "HSE06, relaxed": 2.26}}, "log10 of the rate per second of the lowest hop found at charge +1 (Cl moves to another place), at 100 °C": {"sites": 7, "mean": {"r²SCAN": -5.8, "HSE06": -6.3, "DD-PBE0": -6.6, "HISS": -7.8, "HSE06, relaxed": -6.3}, "standard_deviation": {"r²SCAN": 8.9, "HSE06": 9.8, "DD-PBE0": 10.0, "HISS": 10.8, "HSE06, relaxed": 9.8}}, "log10 of the rate per second of the lowest hop found at charge +1 (Cl moves to another place), at 250 °C": {"sites": 7, "mean": {"r²SCAN": -0.4, "HSE06": -0.8, "DD-PBE0": -1.0, "HISS": -1.8, "HSE06, relaxed": -0.8}, "standard_deviation": {"r²SCAN": 6.3, "HSE06": 6.9, "DD-PBE0": 7.1, "HISS": 7.7, "HSE06, relaxed": 6.9}}, "log10 of the rate per second of the lowest hop found at charge +1 (Cl moves to another place), at 400 °C": {"sites": 7, "mean": {"r²SCAN": 2.5, "HSE06": 2.2, "DD-PBE0": 2.1, "HISS": 1.5, "HSE06, relaxed": 2.2}, "standard_deviation": {"r²SCAN": 4.8, "HSE06": 5.3, "DD-PBE0": 5.5, "HISS": 6.0, "HSE06, relaxed": 5.3}}}